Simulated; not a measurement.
{"formula": "ZnTaNbO6", "space_group": "P2_12_12", "property": "Bader charges", "method": {"name": "r²SCAN, with Bader's analysis of the density", "program": "our DFT code", "known_error": "In our tests on over 100 crystals, our DFT code's and VASP's mean charges of an element differed by 0.01 e in the median, and by about 0.3 e at most, in perchlorates, where our DFT code's match a calculation with all the electrons."}, "notes": ["Sites are numbered by element in the order of the structure's list, and are given only where an element's atoms differ by 0.05 e or more.", "A Bader charge is not an oxidation state: in a salt it's usually smaller, and in an alloy it also counts how the atoms share the space.", "Our own script averages the atoms' charges, and gives any maximum of the density on a bond between two like atoms of a non-metal or metalloid to those atoms.", "The values leave out spin–orbit coupling.", "The remaining notes are on the crystal's structure and ground state.", "In a wide-gap oxide of Ti, V, Nb, Ta, Mo or W, the gap in r²SCAN is typically 0 to 15% below the measured edge of absorption, by our tests."], "values": {"mean_charges_e": {"Zn": 1.45, "Ta": 3.0, "Nb": 2.85, "O": -1.22}, "charges_of_unlike_sites_e": {"O1": -1.12, "O2": -1.18, "O3": -1.27, "O4": -1.29, "O5": -1.23, "O6": -1.21}, "mean_basin_volumes_Å3": {"Zn": 8.7, "Ta": 9.3, "Nb": 9.3, "O": 12.5}}, "structure": {"cell": {"a": 5.029, "b": 14.191, "c": 5.734}, "sites": [["Zn", "2a", 0, 0, 0.0753], ["Zn", "2b", 0, 0.5, 0.5899], ["Ta", "4c", 0.0059, 0.3392, 0.0727], ["Nb", "4c", 0.0057, 0.1589, 0.566], ["O", "4c", 0.1628, 0.0792, 0.3651], ["O", "4c", 0.1637, 0.4202, 0.8691], ["O", "4c", 0.1652, 0.7437, 0.3739], ["O", "4c", 0.1701, 0.7548, 0.8752], ["O", "4c", 0.1791, 0.096, 0.8525], ["O", "4c", 0.1792, 0.4039, 0.3563]], "relaxed_in": "r²SCAN", "starting_structure": "a guess, made by putting other elements into another crystal's structure, and relaxing or resizing it with learned potentials"}, "ground_state": {"method": "r²SCAN", "program": "our DFT code", "energy_above_hull_meV_per_atom": 0, "magnetic_order": "none"}, "run_times": {"this_property": ["Our DFT code, r²SCAN single point with Bader charges (36 atoms, 100 k-points): 32 s on 16 vCPUs (AMD EPYC)."]}}